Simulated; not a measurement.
{"property": "energy of slip along a plane", "host": "InN", "host_structure": "wurtzite", "slip": "slip by 1/3[-1 2 -1 0] on (1 0 -1 0)", "condition": "2×10²⁰ free electrons per cm³", "series": ["The slip by 1/3[-1 2 -1 0] on (1 0 -1 0) in wurtzite InN, by free carriers"], "definition": "It's the generalised stacking-fault energy: the excess over the perfect crystal, for each unit of area, as the crystal above a plane slips on that below. Its highest value is the unstable fault energy, and isn't a dislocation's Peierls barrier. On the straight path the atoms and the cell relax only along the normal. Its second half mirrors its first. No atom relaxes along the vector, and the plane keeps its smallest cell, so a lower route may exist. Where the plane has unlike gaps between its layers of atoms, the curve is for one of them, which the structure shows. The carriers have a uniform background of opposite charge in place of dopants, in the neutral crystal's lattice. The smearing weakens their binding, and a deep level can draw only on the carriers of this short cell.", "method": "r²SCAN, with plane waves and PAW, in a leaning periodic cell of 28 atoms with no vacuum, and one slip plane in its 22 Å. The learned potential PET-MAD mapped 143 shifts, up to 1.2 Å to either side of the straight path, in the unstrained neutral crystal. It found no route over 4% lower, and r²SCAN's top fell by under 2% when it was shaken and freed sideways. The plane waves faded out smoothly about a cutoff of 510 eV, with Gaussian smearing of 0.1 eV, and energies are taken to zero width. It was relaxed on 10×7×1 k-points, and its energy is on 23×14×2. The DFT code's search for lower electronic states ran on each final structure, and included magnetic ones. HSE06, PBEsol and LDA repeated the highest points as single points on r²SCAN's structures, at 480, 480 and 480 eV. The structures were scaled by 0.998 for PBEsol and 0.988 for LDA, which brings the pure host to that functional's own volume. HSE06 took the coarser mesh, and its energies add r²SCAN's change from that to the finer one. There is no spin–orbit coupling, and no vibration or temperature. Neighbours are listed out to 2.64 Å, or to 1.22 times the nearest one's distance if that is more.", "known_errors": "The energy of slip hasn't been checked against measurements. Cells half as long again moved six curves' tops by 0.3% on average. A search on a wider grid, with about four times the points, found no lower unbroken path for any of 20 curves drawn at random. The effect of strain or of carriers hasn't been checked against measurements.", "doubts": ["Some of these results are doubtful; see the notes after them."], "geometry_r2SCAN": {"vector_in_the_printed_cells_ang": [-3.548, 0.0, 0.0], "its_length_ang": 3.548, "gap_between_the_atomic_planes_ang": 2.048}, "straight_path": {"highest_energy_mJ_per_m2": {"r2SCAN": 1495, "HSE06": 1632, "PBEsol": 1409, "LDA": 1479}, "agreement": "The methods agree on the sign. They span 223, or 15% of their mean size.", "its_share_of_the_vector": 0.5, "steepest_slope_r2SCAN_GPa": 13.83, "curve_r2SCAN": {"share_of_the_vector": [0.083, 0.167, 0.25, 0.333, 0.417, 0.5], "energy_mJ_per_m2": [69.4, 277, 608, 1010, 1357, 1495], "restoring_stress_GPa": [4.69, 9.25, 12.89, 13.56, 8.94, 0.0], "expansion_along_the_normal_ang": [0.0, 0.01, 0.02, 0.05, 0.08, 0.1], "shortest_distance_across_the_plane_ang": ["N–In 2.17", "In–N 2.20", "In–N 2.26", "In–N 2.37", "N–In 2.53", "N–In 2.72"]}, "at_the_highest_point_r2SCAN": {"on_the_coarser_mesh_mJ_per_m2": 1493, "nearest_inequivalent_atoms": [{"element": "In", "height_ang": -1.06, "neighbours_ang": "1 N at 2.172, 2 N at 2.195", "bader_charge_e": 1.53}, {"element": "N", "height_ang": -0.97, "neighbours_ang": "1 In at 2.172, 2 In at 2.231", "bader_charge_e": -1.52}, {"element": "N", "height_ang": 0.89, "neighbours_ang": "1 In at 2.172, 2 In at 2.231", "bader_charge_e": -1.52}, {"element": "In", "height_ang": 0.97, "neighbours_ang": "1 N at 2.172, 2 N at 2.195", "bader_charge_e": 1.53}, {"element": "In", "height_ang": 2.05, "neighbours_ang": "1 N at 2.160, 1 N at 2.171, 2 N at 2.231", "bader_charge_e": 1.49}, {"element": "N", "height_ang": 2.07, "neighbours_ang": "1 In at 2.153, 1 In at 2.171, 2 In at 2.195", "bader_charge_e": -1.52}], "cell_ang": [[3.548, 0.0, 0.0], [0.0, 5.722, 0.0], [0.0, 0.0, 21.607]], "atoms_ang": ["In 0.000 0.007 0.970", "N 0.000 3.558 0.963", "In 1.774 2.868 1.988", "N 1.774 0.697 1.995", "In 1.774 0.007 4.044", "N 1.774 3.558 4.032", "In 0.000 2.868 5.062", "N 0.000 0.697 5.071", "In 0.000 0.007 7.118", "N 0.000 3.558 7.101", "In 1.774 2.868 8.194", "N 1.774 0.697 8.281", "In 0.000 0.007 10.225", "N 0.000 3.558 10.138", "In 1.774 2.868 11.302", "N 1.774 0.697 11.319", "In 1.774 0.007 13.358", "N 1.774 3.558 13.348", "In 0.000 2.868 14.375", "N 0.000 0.697 14.387", "In 0.000 0.007 16.432", "N 0.000 3.558 16.424", "In 1.774 2.868 17.450", "N 1.774 0.697 17.457", "In 1.774 0.007 19.504", "N 1.774 3.558 19.498", "In 0.000 2.868 20.523", "N 0.000 0.697 20.528"]}}, "perfect_crystal_r2SCAN": {"space_group": "P6_3mc (186)", "unstrained_cell_to_which_the_indices_refer": {"a_ang": 3.548, "b_ang": 3.548, "c_ang": 5.722, "alpha": 90.0, "beta": 90.0, "gamma": 120.0}, "bulk_modulus_at_fixed_shape_and_sites_GPa": 140, "unstrained_gap_eV": 0.08, "atoms": [{"element": "In", "neighbours_ang": "3 N at 2.161, 1 N at 2.171", "bader_charge_e": 1.55}, {"element": "N", "neighbours_ang": "3 In at 2.161, 1 In at 2.171", "bader_charge_e": -1.56}]}, "notes_on_the_results": {"doubts": ["In HSE06 the DFT code warned of gap_may_close. That is a numerical caution on a cell with little or no gap, and not a finding."]}, "run_times": ["r²SCAN relaxation of the perfect crystal, in the DFT code (4 atoms): 14 s on 8 vCPUs (AMD EPYC).", "a search of paths of slip on the learned potential PET-MAD (16 atoms): 24 s on 16 vCPUs (AMD EPYC).", "r²SCAN single points of the perfect crystal, in the DFT code (28 atoms): 317 s on 8 vCPUs (Intel Xeon).", "r²SCAN relaxations and single points along a slip, in the DFT code, 7 runs (28 atoms): 144 to 852 s each on 16 vCPUs (AMD EPYC, AMD EPYC 9755, Intel Xeon, Intel Xeon 6975P-C, Intel Xeon Platinum 8124M).", "HSE06 single points on r²SCAN's structures, in the DFT code (28 atoms): 1,327 s on 16 vCPUs (Intel Xeon Platinum 8124M).", "PBEsol search for the perfect crystal's volume, in the DFT code (4 atoms): 5 s on 8 vCPUs (AMD EPYC).", "PBEsol single points on r²SCAN's structures, in the DFT code (28 atoms): 222 s on 16 vCPUs (AMD EPYC 9755).", "LDA search for the perfect crystal's volume, in the DFT code (4 atoms): 6 s on 8 vCPUs (AMD EPYC).", "LDA single points on r²SCAN's structures, in the DFT code (28 atoms): 221 s on 16 vCPUs (Intel Xeon 6975P-C)."]}